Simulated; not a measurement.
{"material": "amorphous Ge₃₆Si₉Se₅₅", "family": "chalcogenide glasses", "design": {"Ge": 36, "As": 0, "Sb": 0, "Si": 9, "Ga": 0, "chalcogens": {"Se": 100}}, "nominal_atomic_percent": {"Ge": 36, "Si": 9, "Se": 55.0}, "method": "One small cell of this glass, which a learned potential quenched from the melt. r²SCAN-D3 in the DFT code relaxed the atoms without spin, in a cell whose volume the potential had set, and HSE06 was run on the result. A gap lies between a cell's highest filled and lowest empty levels at Γ. The gap without tail states leaves about four orbitals per hundred atoms out of each band. The formation energy is from the elements' crystals, with no correction. The quench is many orders of magnitude faster than any real melt's, and the glass has no hydrogen or pores, so a deposited film may be denser or lighter. This composition may crystallise or unmix when it is really melted. In tests r²SCAN-D3 lowered the potential's resting cells by 20 to 75 meV/atom, so the potential's structures are approximate.", "check_against_measurements": "None of these values has been checked against measurements.", "atoms_in_the_cell": {"Ge": 29, "Se": 44, "Si": 7}, "shows_crystalline_order": false, "formation_energy_ev_per_atom": -0.202, "r2scan_gap_ev": 0.811, "r2scan_gap_without_tail_states_ev": 1.564, "hse06_gap_ev": 1.147, "hse06_gap_without_tail_states_ev": 1.953, "relaxation": {"converged": true, "steps": 8, "energy_change_ev": -1.407, "largest_force_left_ev_per_angstrom": 0.037}, "structure_from_the_learned_potential": {"cubic_cell_side_angstrom": 13.082, "positions_angstrom": {"Ge": [[4.539, 4.724, 1.933], [2.951, 11.661, 8.788], [7.745, 10.854, 1.059], [3.945, 2.587, 12.426], [2.376, 1.62, 3.127], [9.638, 0.593, 12.03], [12.027, 1.672, 8.092], [0.49, 10.982, 7.69], [7.264, 11.714, 5.063], [12.124, 5.179, 0.094], [2.265, 5.872, 12.071], [5.008, 5.976, 9.983], [4.674, 12.797, 7.126], [9.795, 2.335, 1.627], [0.111, 8.178, 5.641], [0.907, 2.326, 5.246], [6.154, 1.603, 2.04], [5.521, 12.362, 3.219], [12.876, 1.152, 1.501], [6.661, 11.127, 10.252], [5.177, 7.182, 2.406], [1.789, 10.421, 3.425], [4.082, 12.403, 12.713], [10.874, 0.216, 9.814], [10.259, 10.902, 5.261], [1.641, 4.663, 9.984], [10.082, 3.032, 6.993], [0.78, 12.932, 11.54], [1.186, 2.538, 8.758]], "Se": [[5.994, 3.697, 0.269], [7.374, 12.609, 12.268], [4.067, 7.005, 8.027], [8.113, 2.47, 3.234], [9.462, 9.145, 3.698], [4.598, 2.899, 3.624], [11.44, 9.259, 6.882], [5.813, 10.68, 6.708], [12.884, 7.702, 3.283], [11.259, 9.899, 0.521], [4.255, 6.908, 4.676], [0.999, 8.361, 9.441], [12.413, 11.319, 3.672], [3.205, 12.568, 4.164], [12.15, 5.109, 10.47], [8.727, 2.563, 9.02], [9.296, 11.961, 8.491], [2.441, 0.703, 9.985], [10.525, 8.312, 10.522], [2.666, 2.602, 6.875], [12.867, 0.177, 6.401], [10.447, 0.024, 1.259], [9.934, 6.229, 0.638], [4.324, 7.073, 11.985], [12.381, 11.473, 10.387], [7.175, 0.95, 6.033], [9.25, 2.923, 12.487], [7.341, 6.228, 3.099], [7.388, 5.947, 9.878], [7.68, 8.791, 12.733], [0.479, 7.407, 12.895], [5.929, 0.351, 9.333], [11.81, 3.232, 2.511], [1.729, 11.763, 0.269], [7.374, 7.79, 6.571], [4.203, 3.716, 10.062], [12.88, 1.878, 12.188], [1.981, 9.664, 5.889], [10.105, 5.447, 7.486], [5.164, 10.774, 1.419], [6.589, 4.376, 6.364], [0.706, 6.008, 6.49], [2.395, 4.201, 0.778], [4.184, 10.644, 10.781]], "Si": [[7.857, 5.82, 7.614], [11.488, 9.435, 2.756], [9.899, 8.264, 12.732], [6.389, 6.311, 5.147], [1.864, 6.488, 8.404], [7.887, 0.643, 8.184], [12.548, 7.332, 10.8]]}}, "structure_relaxed_by_dft": {"cubic_cell_side_angstrom": 13.082, "positions_angstrom": {"Ge": [[4.397, 4.817, 1.899], [2.984, 11.755, 8.711], [7.837, 10.879, 1.032], [3.828, 2.536, 12.403], [2.139, 1.743, 3.263], [9.612, 0.606, 11.942], [12.084, 1.842, 7.784], [0.545, 10.988, 7.939], [7.328, 11.541, 5.08], [12.102, 5.054, 0.041], [2.292, 5.841, 12.076], [5.095, 5.931, 10.019], [4.6, 12.953, 7.121], [9.673, 2.341, 1.544], [0.098, 8.135, 5.715], [0.846, 2.379, 5.575], [5.965, 1.804, 2.238], [5.435, 12.413, 3.227], [12.788, 1.217, 1.69], [6.698, 11.058, 10.03], [4.822, 7.307, 2.419], [1.751, 10.462, 3.573], [4.158, 12.345, 12.642], [10.974, 0.364, 9.783], [10.328, 10.671, 5.331], [1.642, 4.644, 9.982], [9.917, 3.096, 6.766], [0.803, 12.98, 11.709], [1.226, 2.488, 8.794]], "Se": [[5.9, 3.499, 0.392], [7.435, 12.493, 12.135], [4.155, 6.929, 8.049], [8.037, 2.628, 3.189], [9.49, 9.05, 3.598], [4.396, 3.082, 3.715], [11.286, 8.882, 6.828], [5.57, 10.753, 6.503], [13.028, 7.661, 3.359], [11.446, 9.727, 0.531], [4.086, 6.914, 4.767], [1.137, 8.3, 9.448], [12.383, 11.281, 3.656], [3.095, 12.691, 4.167], [12.204, 5.141, 10.334], [8.732, 2.542, 8.881], [9.455, 11.934, 8.626], [2.428, 0.705, 10.084], [10.557, 8.369, 10.541], [2.777, 2.78, 7.041], [0.023, 0.071, 6.462], [10.351, 0.042, 1.169], [10.021, 6.188, 0.653], [4.42, 6.94, 12.11], [12.349, 11.58, 10.639], [7.704, 0.781, 5.879], [9.194, 2.944, 12.385], [7.079, 6.457, 3.002], [7.447, 5.99, 9.837], [7.727, 8.778, 12.767], [0.529, 7.357, 12.829], [6.026, 0.275, 9.205], [11.599, 3.297, 2.527], [1.84, 11.689, 0.266], [7.365, 7.831, 6.533], [4.274, 3.671, 10.146], [13.019, 1.967, 12.385], [1.914, 9.716, 6.01], [10.127, 5.498, 7.377], [5.207, 10.801, 1.399], [6.619, 4.431, 6.314], [0.787, 5.958, 6.472], [2.255, 4.173, 0.725], [4.191, 10.651, 10.668]], "Si": [[7.912, 5.863, 7.549], [11.522, 9.322, 2.776], [9.917, 8.216, 12.759], [6.265, 6.388, 5.114], [1.952, 6.417, 8.377], [8.014, 0.554, 8.086], [12.568, 7.336, 10.711]]}}, "run_times": ["a learned potential's quench at 0.5 K/ps in LAMMPS, 4 melts to a run, 4 runs (400 atoms): 8,137 to 8,272 s each on 4 vCPUs (AMD EPYC).", "a learned potential's quench of 6 small cells in LAMMPS (80 atoms): 290 s on 4 vCPUs (AMD EPYC).", "r²SCAN-D3 relaxation, 6 runs (78 to 80 atoms): 69 to 456 s each on 16 vCPUs (AMD EPYC, Intel Xeon).", "r²SCAN-D3 single point, 6 runs (78 to 80 atoms): 8 to 24 s each on 16 vCPUs (AMD EPYC, Intel Xeon).", "HSE06 single point, 6 runs (78 to 80 atoms): 25 to 59 s each on 16 vCPUs (AMD EPYC, Intel Xeon)."]}